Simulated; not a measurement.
{"subject": "A substitution in water: the Ge–O bond of GeH₂(GeH₃)–OH, attacked in water by H₃O⁺ (hydrolysis), with 3 further water molecules", "context": "The cluster is a free molecule that stands for one site of germanium, with no lattice to hold it. The etchant is met in acid baths. Clusters and etchants are crossed systematically, so this needn't be a workable etch, and one step's rate isn't a film's etch rate.", "cluster_smiles": "[GeH3][GeH2:1][OH:2]", "etchant_smiles": "[OH3+:3]", "numbered_atoms": "1 is the centre, 2 leaves it, and 3 or an atom like it attacks. Protons on N, O, S and halogens are free to move, so the names are of the starting forms.", "total_charge": 1, "method": {"search": "A learned potential (OrbMol-v2), with a correction for the solvent that we fitted to DFT, searched at random for the complexes, intermediates and saddles, with protons passing directly or by way of the other molecules. It kept only paths on which the named etchant breaks the named bond, though a water may bind the centre too, and which leave the cluster's other bonds whole. So an attack by another of the molecules, on another bond or on a capping group may be faster. Most of that search ran on a quicker network that we taught to copy the potential, which then refined the lowest. All structures are closed shells, so no path by way of radicals, or of the solid's own electrons and holes, was searched.", "structures_and_vibrations": "B3LYP-D4 in PySCF, in a C-PCM continuum of water with SMD's radii (but at least 2 Å for metals), then converged the lowest candidates, followed each saddle downhill to both its ends by relaxations in short steps, and gave the vibrations, by differences of its forces. Its basis is def2-SVP on H to F, and def2-TZVP on heavier atoms without the main groups' f functions, with diffuse functions on N, chalcogens and halogens. Every structure, vibration and energy here is from DFT or beyond. ", "energies": "Final energies are single points by PySCF, in the def2-TZVPD basis with density fitting, in SMD's continuum of water at 25 °C, with SMD18's radii for Br and I and at least 2 Å for each metal. Elements past Kr have def2's scalar-relativistic core potentials, and there is no other relativity, no spin–orbit coupling and no counterpoise correction. The second continuum is C-PCM, with 1.2 times the van der Waals radii (1.32 Å for H, and at least 2.4 Å for metals) and no surface tensions. The values in a vacuum are on the same structures. There most ions with two or more negative charges don't bind their last electrons, which only the basis holds in.", "charges_and_bond_orders": "Charges, Wiberg's bond orders (both in intrinsic atomic orbitals) and frontier levels are ωB97M-V's in SMD. Atoms are numbered by their lines in that point's own structure, and angles are in degrees.", "free_energies": "A free energy adds to each method's energy the zero-point and thermal terms of a rigid rotor and harmonic oscillator, with Grimme's free-rotor entropy for soft modes, at 1 mol/L. Each state is the lowest arrangement that was found for it, with no symmetry number or entropy of conformers, so values are for one bond. Changes of conformer and of hydrogen bonds, the moves of protons away from an intermediate's centre or within the reactants' and products' complexes, and a metal's uptake of water are all taken to be fast.", "barriers_and_rates": "The barrier is the largest rise in free energy along the path, from the separate reactants, their complex, or any intermediate that is reached before that rise's top. B3LYP-D4, with estimated thermal terms, judges which minima off the path are so reached. But where such a minimum seemed deep enough to raise the barrier, and its way in lay within about 30 kJ/mol of that top, ωB97M-V at 25 °C settles it for all methods. Every method's barrier is along the path that is lowest by ωB97M-V, which needn't be its own lowest. Rates are Eyring's, with no tunnelling or recrossing. The continuum is that of pure water at 25 °C at every temperature, which is a rough stand-in for a hot or concentrated bath, and its own entropy is counted in the energy. Bringing molecules together costs a gas's entropy here, so a barrier from the separate reactants probably grows too fast with temperature, by roughly 15 kJ/mol in 100 K, and these rates give no reliable activation energy."}, "known_errors": "These calculations missed their check against measurements, in every method. On 31 measured rates of molecules in water, ωB97M-V's barriers are 13 kJ/mol (17%) off on average, which is over a hundredfold in rate. It orders 49 of 53 clearly different pairs of molecules' rates rightly, but its differences are about as far off as the measured ones are large. Against 19 etch rates of Si, Ge and their compounds, each taken as one site's barrier, it's 27 kJ/mol (30%) off, and orders only 16 of 21 clear pairs rightly, so it doesn't predict selectivities. Its 22 activation energies are 30 kJ/mol (51%) too low on average. No molecule tested an oxidation, fluoride's attack on Si, or any bond of Si or Ge but Si–O, and nothing tested HfO₂, ZrO₂, a low-k film or any III–V compound but AlN. Water's own path also runs in such a bath, so a barrier above water's doesn't mean that this etchant slows the step. In our own tests, three new searches in place of the one, with an earlier and less thorough way of following them up, moved 102 barriers by 4 kJ/mol (6%) on average, 13 of them by over 10, and by at most 26. Converging and vibrating the structures again in a triple-zeta basis on every atom moved 21 smaller cases' barriers by 1.2 kJ/mol (1.4%) on average, and by at most 4. The forces leave out the grid's response. Adding it, on a finer grid, moved 34 structures' free energies by 0.3 kJ/mol on average (0.4% of a typical barrier), and by at most 3.", "separate_reactants": {"about": "The zero of every level is the cluster alone at 1 mol/L, and the etchant together with its waters at 1 mol/L, each in the continuum.", "cluster": {"centre": "Ge2", "centre's_charge": 0.71, "centre's_neighbours": [{"atoms": "Ge2–O1", "group": "OH, which leaves", "length_ang": 1.837, "bond_order": 0.73, "charge": -0.9, "hydrogen_bonds_accepted": 0}, {"atoms": "Ge2–Ge3", "group": "GeH₃", "length_ang": 2.438, "bond_order": 0.96, "charge": 0.25, "angle_from_the_leaving_atom": 110}, {"atoms": "Ge2–H5", "group": "H", "length_ang": 1.545, "bond_order": 0.93, "charge": -0.11, "angle_from_the_leaving_atom": 107}, {"atoms": "Ge2–H6", "group": "H", "length_ang": 1.539, "bond_order": 0.95, "charge": -0.1, "angle_from_the_leaving_atom": 102}], "highest_filled_eV": -9.608, "lowest_empty_eV": 1.107}, "etchant_with_its_waters": {"molecules": "H₃O⁺ + 3 H₂O", "highest_filled_eV": -12.24, "imaginary_modes_counted_as_real_per_cm": ["30i"]}}, "mechanism": "associative: the centre takes a new group, and the bond breaks afterwards", "lowest_path_found": [{"point": "the reactants' complex", "molecules": "Ge₂H₇O⁺ + 4 H₂O", "free_energy_at_25_C_kJ_per_mol": {"ωB97M-V": 15.2, "PBE0-D3(BJ)": 10.9, "r²SCAN-D4": 14.3, "LC-ωPBE-D3(BJ)": 16.4, "ωB97M-V in C-PCM": 19.4}, "energy_without_thermal_terms_by_ωB97M-V_kJ_per_mol": -44.3, "centre": "Ge2", "centre's_charge": 0.69, "centre's_neighbours": [{"atoms": "Ge2–O3", "group": "OH₂, which leaves", "length_ang": 1.909, "bond_order": 0.59, "charge": -0.69, "hydrogen_bonds_accepted": 0}, {"atoms": "Ge2–Ge1", "group": "GeH₃", "length_ang": 2.436, "bond_order": 0.97, "charge": 0.29, "angle_from_the_leaving_atom": 107}, {"atoms": "Ge2–H11", "group": "H", "length_ang": 1.535, "bond_order": 0.96, "charge": -0.07, "angle_from_the_leaving_atom": 100}, {"atoms": "Ge2–H12", "group": "H", "length_ang": 1.534, "bond_order": 0.96, "charge": -0.07, "angle_from_the_leaving_atom": 100}], "imaginary_modes_counted_as_real_per_cm": ["3i"]}, {"point": "held point 1", "what": "No lower saddle was found for this part, in which Ge2–O5 forms. In its place this is the structure relaxed with Ge2–O5 held apart, from which DFT falls to the bonded side when it's let go.", "force_left_on_that_bond_eV_per_ang": 0.06, "free_energy_at_25_C_kJ_per_mol": {"ωB97M-V": 28.1, "PBE0-D3(BJ)": 28.1, "r²SCAN-D4": 30.8, "LC-ωPBE-D3(BJ)": 29.6, "ωB97M-V in C-PCM": 42.5}, "energy_without_thermal_terms_by_ωB97M-V_kJ_per_mol": -31.1, "centre": "Ge2", "centre's_charge": 0.67, "centre's_neighbours": [{"atoms": "Ge2–O3", "group": "OH₂, which leaves", "length_ang": 1.924, "bond_order": 0.58, "charge": -0.68, "hydrogen_bonds_accepted": 0}, {"atoms": "Ge2–Ge1", "group": "GeH₃", "length_ang": 2.437, "bond_order": 0.97, "charge": 0.29, "angle_from_the_leaving_atom": 105}, {"atoms": "Ge2–O5", "group": "OH₂", "length_ang": 3.458, "bond_order": 0, "charge": -0.81, "hydrogen_bonds_accepted": 0, "angle_from_the_leaving_atom": 172}, {"atoms": "Ge2–H11", "group": "H", "length_ang": 1.533, "bond_order": 0.96, "charge": -0.06, "angle_from_the_leaving_atom": 100}, {"atoms": "Ge2–H12", "group": "H", "length_ang": 1.533, "bond_order": 0.96, "charge": -0.07, "angle_from_the_leaving_atom": 100}]}, {"point": "intermediate 1", "what": "an adduct", "molecules": "Ge₂H₉O₂⁺ + 3 H₂O", "free_energy_at_25_C_kJ_per_mol": {"ωB97M-V": 19.0, "PBE0-D3(BJ)": 22.3, "r²SCAN-D4": 23.3, "LC-ωPBE-D3(BJ)": 24.0, "ωB97M-V in C-PCM": 19.4}, "energy_without_thermal_terms_by_ωB97M-V_kJ_per_mol": -44.4, "centre": "Ge2", "centre's_charge": 0.65, "centre's_neighbours": [{"atoms": "Ge2–O3", "group": "OH₂, which leaves", "length_ang": 2.016, "bond_order": 0.46, "charge": -0.7, "hydrogen_bonds_accepted": 0}, {"atoms": "Ge2–Ge1", "group": "GeH₃", "length_ang": 2.437, "bond_order": 0.98, "charge": 0.29, "angle_from_the_leaving_atom": 99}, {"atoms": "Ge2–O5", "group": "OH₂", "length_ang": 2.423, "bond_order": 0.2, "charge": -0.72, "hydrogen_bonds_accepted": 0, "angle_from_the_leaving_atom": 172}, {"atoms": "Ge2–H11", "group": "H", "length_ang": 1.529, "bond_order": 0.95, "charge": -0.07, "angle_from_the_leaving_atom": 94}, {"atoms": "Ge2–H12", "group": "H", "length_ang": 1.529, "bond_order": 0.95, "charge": -0.07, "angle_from_the_leaving_atom": 94}], "imaginary_modes_counted_as_real_per_cm": ["39i"]}, {"point": "held point 2", "what": "No lower saddle was found for this part, in which Ge2–O3 breaks. In its place this is the structure relaxed with Ge2–O3 held apart, from which DFT falls to the bonded side when it's let go.", "force_left_on_that_bond_eV_per_ang": 0.06, "free_energy_at_25_C_kJ_per_mol": {"ωB97M-V": 25.6, "PBE0-D3(BJ)": 25.6, "r²SCAN-D4": 28.1, "LC-ωPBE-D3(BJ)": 26.9, "ωB97M-V in C-PCM": 38.6}, "energy_without_thermal_terms_by_ωB97M-V_kJ_per_mol": -30.4, "centre": "Ge2", "centre's_charge": 0.67, "centre's_neighbours": [{"atoms": "Ge2–O3", "group": "OH₂, which leaves", "length_ang": 3.458, "bond_order": 0, "charge": -0.81, "hydrogen_bonds_accepted": 0}, {"atoms": "Ge2–Ge1", "group": "GeH₃", "length_ang": 2.437, "bond_order": 0.97, "charge": 0.29, "angle_from_the_leaving_atom": 83}, {"atoms": "Ge2–O5", "group": "OH₂", "length_ang": 1.925, "bond_order": 0.58, "charge": -0.69, "hydrogen_bonds_accepted": 0, "angle_from_the_leaving_atom": 172}, {"atoms": "Ge2–H11", "group": "H", "length_ang": 1.533, "bond_order": 0.96, "charge": -0.07, "angle_from_the_leaving_atom": 76}, {"atoms": "Ge2–H12", "group": "H", "length_ang": 1.533, "bond_order": 0.96, "charge": -0.07, "angle_from_the_leaving_atom": 76}]}, {"point": "the products' complex", "molecules": "Ge₂H₇O⁺ + 4 H₂O", "free_energy_at_25_C_kJ_per_mol": {"ωB97M-V": 19.4, "PBE0-D3(BJ)": 15.1, "r²SCAN-D4": 18.5, "LC-ωPBE-D3(BJ)": 20.6, "ωB97M-V in C-PCM": 24.2}, "energy_without_thermal_terms_by_ωB97M-V_kJ_per_mol": -44.5, "centre": "Ge2", "centre's_charge": 0.69, "centre's_neighbours": [{"atoms": "Ge2–O3", "group": "OH₂, which leaves", "length_ang": 4.925, "bond_order": 0, "charge": -0.78, "hydrogen_bonds_accepted": 1}, {"atoms": "Ge2–Ge1", "group": "GeH₃", "length_ang": 2.437, "bond_order": 0.97, "charge": 0.29}, {"atoms": "Ge2–O4", "group": "OH₂", "length_ang": 1.909, "bond_order": 0.59, "charge": -0.69, "hydrogen_bonds_accepted": 0}, {"atoms": "Ge2–H11", "group": "H", "length_ang": 1.534, "bond_order": 0.96, "charge": -0.07}, {"atoms": "Ge2–H12", "group": "H", "length_ang": 1.535, "bond_order": 0.96, "charge": -0.07}]}], "barrier": {"at_25_C_kJ_per_mol": {"ωB97M-V": 28.1, "PBE0-D3(BJ)": 28.1, "r²SCAN-D4": 30.8, "LC-ωPBE-D3(BJ)": 29.6, "ωB97M-V in C-PCM": 42.5}, "range_over_the_methods_kJ_per_mol": 14.4, "that_range_as_percent_of_ωB97M-V's_barrier": 51, "by_ωB97M-V_it_runs": "from the separate reactants to held point 1", "its_parts_by_ωB97M-V_kJ_per_mol": {"energy_in_a_vacuum": -35.3, "the_continuum": 4.3, "zero_point_energy": 7.6, "thermal_enthalpy": 0.0, "minus_T_times_entropy": 51.6}, "the_same_rise_by_the_structures'_B3LYP-D4_kJ_per_mol": 26.6}, "rates": [{"celsius": 25, "barrier_by_ωB97M-V_kJ_per_mol": 28.1, "log10_of_the_rate_per_second_with_1_mol_per_L_of_etchant": {"ωB97M-V": 7.9, "PBE0-D3(BJ)": 7.9, "r²SCAN-D4": 7.4, "LC-ωPBE-D3(BJ)": 7.6, "ωB97M-V in C-PCM": 5.3}, "log10_of_the_dilute_rate_constant_from_the_separate_reactants_by_ωB97M-V_L_per_mol_s": 7.9}, {"celsius": 80, "barrier_by_ωB97M-V_kJ_per_mol": 37.6, "log10_of_the_rate_per_second_with_1_mol_per_L_of_etchant": {"ωB97M-V": 7.3, "PBE0-D3(BJ)": 7.3, "r²SCAN-D4": 6.9, "LC-ωPBE-D3(BJ)": 7.1, "ωB97M-V in C-PCM": 5.2}}, {"celsius": 160, "barrier_by_ωB97M-V_kJ_per_mol": 51.1, "log10_of_the_rate_per_second_with_1_mol_per_L_of_etchant": {"ωB97M-V": 6.8, "PBE0-D3(BJ)": 6.8, "r²SCAN-D4": 6.5, "LC-ωPBE-D3(BJ)": 6.6, "ωB97M-V in C-PCM": 5.1}}], "starts_in_the_search": 12214, "doubts": ["Some of these results are doubtful; see the notes after them."], "series": ["Ge–OH, with H or GeH₃ on the centre, in which what changes is the number of GeH₃ groups on the centre", "GeH₂(GeH₃)–OH with each etchant"], "structures_ang": {"the separate cluster": ["O 1.021 1.671 0.957", "Ge -0.526 0.808 0.470", "Ge 0.019 -1.160 -0.861", "H 1.632 1.067 1.407", "H -1.287 0.465 1.771", "H -1.271 1.908 -0.305", "H 0.928 -2.103 -0.048", "H -1.270 -1.915 -1.242", "H 0.755 -0.741 -2.148"], "the reactants' complex": ["Ge -1.195 1.826 -0.972", "Ge -2.095 0.884 1.086", "O -0.968 -0.572 1.589", "O -0.930 -2.425 -0.147", "O 0.908 -1.598 -1.930", "O 2.358 0.370 -0.591", "O 1.484 0.030 1.982", "H 0.177 2.457 -0.683", "H -1.058 0.710 -2.020", "H -2.170 2.905 -1.473", "H -1.999 1.757 2.345", "H -3.443 0.159 0.981", "H -0.949 -1.350 0.904", "H 0.011 -0.307 1.772", "H -0.242 -2.160 -0.819", "H -0.638 -3.278 0.210", "H 0.442 -1.152 -2.654", "H 1.433 -0.887 -1.494", "H 2.099 1.250 -0.913", "H 3.317 0.321 -0.732", "H 1.862 0.202 1.084", "H 1.596 0.858 2.476"], "held point 1": ["Ge 1.269 -0.423 1.186", "Ge -0.235 -1.666 -0.275", "O -1.178 -0.316 -1.271", "O -0.276 2.948 0.178", "O 1.296 -4.390 1.207", "O -2.475 1.272 0.267", "O 0.366 1.553 -2.120", "H 2.313 0.301 0.321", "H 0.442 0.599 1.983", "H 1.968 -1.399 2.148", "H -1.420 -2.391 0.372", "H 0.394 -2.461 -1.426", "H -0.537 0.366 -1.694", "H -0.334 3.917 0.178", "H -1.782 0.261 -0.671", "H 0.300 2.725 0.928", "H 1.650 -3.598 1.643", "H 1.735 -4.397 0.343", "H -3.263 1.674 -0.131", "H -1.795 1.988 0.293", "H 1.302 1.296 -2.126", "H 0.260 2.142 -1.334"], "intermediate 1": ["Ge 1.226 -0.243 1.267", "Ge -0.086 -1.873 0.019", "O -0.940 -0.622 -1.312", "O -0.433 3.030 -0.516", "O 0.783 -3.635 1.437", "O -2.500 1.196 -0.238", "O 0.750 1.178 -2.213", "H 2.481 0.119 0.451", "H 0.375 1.020 1.484", "H 1.642 -0.833 2.625", "H -1.424 -2.374 0.564", "H 0.574 -2.733 -1.059", "H -0.259 0.001 -1.727", "H 0.065 3.138 0.310", "H -1.603 0.005 -0.876", "H -0.611 3.933 -0.825", "H 1.742 -3.748 1.326", "H 0.667 -3.443 2.382", "H -1.843 1.931 -0.260", "H -2.686 1.047 0.702", "H 1.649 0.989 -1.899", "H 0.429 1.915 -1.642"], "held point 2": ["Ge -1.698 0.263 -0.481", "Ge -0.554 -0.410 1.563", "O -3.749 -0.339 2.884", "O 2.102 1.676 -0.012", "O 1.304 -0.507 1.069", "O 1.567 0.512 -2.465", "O 1.688 -1.872 -1.071", "H -3.204 0.408 -0.199", "H -1.464 -0.816 -1.550", "H -1.118 1.607 -0.950", "H -0.474 0.610 2.705", "H -0.769 -1.844 2.059", "H -3.831 -0.051 1.961", "H -3.335 0.416 3.328", "H 3.046 1.875 0.095", "H 1.995 1.385 -0.949", "H 1.667 0.394 0.730", "H 1.453 -1.140 0.273", "H 0.673 0.747 -2.762", "H 2.136 0.651 -3.239", "H 0.944 -2.454 -1.292", "H 1.622 -1.111 -1.697"], "the products' complex": ["Ge -2.304 -0.598 0.050", "Ge -0.846 -1.947 -1.360", "O 0.279 2.655 -0.016", "O 0.917 -1.230 -1.203", "O 1.823 -1.139 1.187", "O 1.107 1.143 -2.081", "O 0.428 0.983 2.207", "H -2.143 0.881 -0.331", "H -3.755 -1.051 -0.186", "H -1.925 -0.812 1.526", "H -1.051 -1.830 -2.876", "H -0.597 -3.394 -0.915", "H -0.464 0.694 2.462", "H 0.308 2.088 0.789", "H 1.020 -0.266 -1.573", "H -0.662 2.850 -0.146", "H 1.613 -1.938 1.696", "H 1.332 -0.403 1.632", "H 2.019 1.396 -2.292", "H 0.825 1.738 -1.332", "H 0.794 1.404 3.001", "H 1.284 -1.225 -0.240"]}, "notes_on_the_results": {"doubts": ["The highest point of the climb is held point 1, and no saddle, so the barrier is only a rough one."]}, "run_times": ["search by a learned potential (OrbMol-v2) plus a model of solvation, 2 runs (13 to 22 atoms): 310 to 948 s each on 16 vCPUs (AMD EPYC).", "convergence of saddles, with the descents to their ends, by B3LYP-D4 in C-PCM water, in PySCF, 2 runs (22 atoms): 436 to 626 s each on 8 vCPUs (AMD EPYC).", "relaxation of the lowest candidates by B3LYP-D4 in C-PCM water, in PySCF, 3 runs (22 atoms): 341 to 523 s each on 8 vCPUs (AMD EPYC).", "vibrations by B3LYP-D4 in C-PCM water, in PySCF, 5 runs (22 atoms): 449 to 590 s each on 16 vCPUs (AMD EPYC, Intel Xeon).", "search by a learned potential (OrbMol-v2) plus a model of solvation, 2 runs (3 to 9 atoms): 10 to 26 s each on 4 vCPUs (AMD EPYC).", "relaxation of the lowest candidates by B3LYP-D4 in C-PCM water, in PySCF, 3 runs (3 to 13 atoms): 17 to 107 s each on 4 vCPUs (AMD EPYC).", "vibrations by B3LYP-D4 in C-PCM water, in PySCF, 3 runs (3 to 13 atoms): 7 to 149 s each on 4 vCPUs (AMD EPYC, Intel Xeon).", "def2-TZVPD single points in PySCF, in four functionals in SMD water, and in ωB97M-V also in C-PCM and a vacuum, 8 runs (3 to 22 atoms): 18 to 580 s each on 4 vCPUs (AMD EPYC)."]}